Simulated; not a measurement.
{"formula": "CsS2AtO8", "space_group": "C2/m", "property": "orbital make-up of the electronic states", "method": {"name": "r²SCAN, with Löwdin's projections of the states", "program": "our DFT code", "known_error": "In our tests on 61 crystals, our DFT code and VASP agreed within 0.05 eV on a centre and 1 point on a share nine times in ten, but another choice of orbitals often changes a share by 10 to 60% of itself, and typically moves a centre by 0.1 eV, or by 0.3 for an early metal's d and 0.7 for a metal's p."}, "notes": ["Our DFT code projects the states on free atoms' orbitals, made orthogonal by Löwdin's method, and our own script averages over energy, so counts and shares are approximate.", "A shell's centre is the mean energy of the middle 80% of its filled states, over all its element's atoms, and its marks are the means around their 10% and 90% points. Its count includes its share of the bonds, so a formally empty shell has one too.", "What a shell has below the lowest energy that is counted, as in the 2s bands of N, O and F, is left out, so its count can be short.", "Energies are from the valence-band top, and states are counted down to −12 eV, or −17 for Cs 5p. A shell may have gaps between its marks, so its centre is a mean and needn't be a level. Weight in a distant band can pull a mark far out, and the centre too.", "The shares of the highest filled and the lowest empty state are means over any states that are degenerate with them. Those within 0.3 eV can differ, since a flatter band nearby can outweigh that state.", "The rest of the states lies in shells that aren't named, such as most elements' outer s, or in no orbital, as between the atoms. Most metals' empty p shells aren't projected on, so their neighbours' counts and shares take in part of that weight.", "The empty d shell of Cs isn't projected on, so the other atoms' shares take in part of that weight.", "These states are calculated without spin–orbit coupling, which would split At 6p and Cs 5p.", "The remaining notes are on the crystal's structure and ground state.", "Nearly all the compounds of At from which the hull is built are copies of like elements' compounds, so a missing competing phase is likelier than usual.", "Spin–orbit coupling, left out unless a result names it, is strong in At. In our r²SCAN tests it raised four astatides' formation energies by 0.2 eV per At atom, lowered KAtF₄'s by as much, and narrowed the astatides' gaps by up to 0.9 eV.", "The gap in r²SCAN is typically 20 to 30% too narrow, by our tests."], "values": {"filled_shells": {"Cs 5p": {"electrons_per_atom": 6.0, "centre_eV": -5.58, "lower_mark_eV": -6.0, "upper_mark_eV": -4.6}, "S 3p": {"electrons_per_atom": 1.2, "centre_eV": -6.21, "lower_mark_eV": -7.9, "upper_mark_eV": -3.6}, "At 6p": {"electrons_per_atom": 3.2, "centre_eV": -2.72, "lower_mark_eV": -8.6, "upper_mark_eV": -0.1}, "O 2p": {"electrons_per_atom": 4.8, "centre_eV": -3.09, "lower_mark_eV": -7.0, "upper_mark_eV": -0.8}}, "shares_within_0.3_eV_of_the_valence_band_top_percent": {"At 6p": 57, "O 2p": 40, "the rest": 2}, "shares_within_0.3_eV_of_the_conduction_band_bottom_percent": {"At 6p": 60, "O 2p": 23, "S 3p": 3, "the rest": 14}, "shares_of_the_highest_filled_state_percent": {"At 6p": 52, "O 2p": 45, "S 3p": 1, "the rest": 2}, "shares_of_the_lowest_empty_state_percent": {"At 6p": 58, "O 2p": 14, "S 3p": 4, "the rest": 25}}, "structure": {"cell": {"a": 10.021, "b": 5.338, "c": 9.313, "beta": 113.29}, "sites": [["Cs", "2a", 0, 0, 0], ["S", "4i", 0.4048, 0, 0.2595], ["At", "2c", 0, 0, 0.5], ["O", "4i", 0.2903, 0, 0.3161], ["O", "4i", 0.3622, 0, 0.0919], ["O", "8j", 0.0066, 0.2749, 0.3251]], "relaxed_in": "r²SCAN", "starting_structure": "a guess, made by putting other elements into another crystal's structure, with its cell estimated from like compounds, by learned potentials and a fit to DFT's volumes"}, "ground_state": {"method": "r²SCAN", "program": "our DFT code", "energy_above_hull_meV_per_atom": 0, "magnetic_order": "none"}, "notes_on_the_results": {"notes": ["The highest energy at which Cs 5p holds most of the states is −5.16 eV, and the next band begins 0.40 eV above that."]}, "run_times": {"this_property": ["Our DFT code, r²SCAN single point with density of states (12 atoms, 6×6×6 k-mesh, 13×13×13 k-mesh for the density of states): 76 s on 16 vCPUs (Intel Xeon)."]}}